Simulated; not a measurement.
{"material": "P-3m1 ZrTe₂(0001) on P3₁21 Te(10-10)", "family": "metals on semiconductors and insulators", "design": {"substrate": "Te", "film": "ZrTe2", "fit": 1}, "method": "One abrupt interface between two stoichiometric slabs in vacuum, at 0 K, with the film strained to the substrate. Indices are on the axes of each space group's standard setting. Each crystal was relaxed beforehand in r²SCAN+rVV10 in VASP. The learned potential PET-MAD ranked its faces and endings, and with D3 chose the arrangement, and but for magnetic metals and some other magnets set the film's thinning and inner displacements and each slab's far face, which DFT holds as they are. r²SCAN+rVV10 in our DFT code (PAW, 480 eV, dipole correction) relaxed up to 6 Å on each side of the interface, and the same atoms of each slab alone, for up to three pairs of endings. The values are those of the pair with the highest work of separation less the cost of its two cuts, which is the potential's less what the bare slabs gain in DFT. Band edges are those of the unstrained bulk crystals in HSE06, plus any spin–orbit shift from r²SCAN in VASP, lined up by the atoms' potentials in each slab's middle, and followed to the interface along any field there.", "check_against_measurements": {"summary": "The barriers were compared with published measurements on 249 pairs, whatever face was measured and with a pair's two barriers related by its measured gap, and were 0.45 eV off for electrons and 0.53 for holes (root mean square), with the largest misses on wide gaps. Their differences between two substrates under one metal beat predicting none, though for electrons only narrowly without the gaps of over 5 eV, but those between two metals on one substrate didn't: they were 0.44 eV off against 0.38, though 70% of those measured at 0.2 eV or more had the right sign. The works were compared with those of 62 pairs, mostly from liquid drops on ceramics or glass and then raised by 28% (the median by which the solid metals' calculated surface energies exceed their liquids' measured surface tensions), and were 0.76 J/m² too high on average, most of all on nitrides, SiC and diamond, and their differences were worse than predicting none (1.04 against 0.54 J/m²). The dipole is unchecked. Where two metals' barriers were calculated to differ by 0.65 eV or more, the measured difference was typically a third of that, so a ranking of metals is the calculation's, and may not hold in real contacts. The 25 electron barriers that were calculated at 0.6 eV or less, with 1.5 eV or more for holes, were 0.5 eV too low on average. About a fifth of the library was added after this comparison: most of its magnets, ordered alloys and semimetals, every crystal of over 24 atoms, and those with Pr, Nd or a noble gas. Eleven electron barriers with those metals, seven of them Cr's, were then 0.77 eV off, or 0.43 without Cr on BN, which was 2.2 eV too low. Three more were stopped unfinished.", "properties": {"electron barrier": {"bar": "missed, with an error in a change of substrate of 0.63 eV, against a bar of 0.40 and 1.31 for predicting no change", "least_change_taken_as_resolved": "0.65 eV"}, "hole barrier": {"bar": "missed, with an error in a change of substrate of 0.80 eV, against a bar of 0.40 and 1.71 for predicting no change", "least_change_taken_as_resolved": "0.8 eV"}}, "failed": {"a barrier's change between two metals on one substrate": "an error of 0.44 eV, against a bar of 0.40 and 0.38 for predicting no change", "work of separation": "an error in a change of 1.04 J/m², against a bar of 0.45 and 0.54 for predicting no change"}}, "known_limit": "Against measurements of liquid metals on crystals with a gap, this method's works of separation did worse than predicting no change. They are those of ideal, clean faces, and can be many times the measured ones, above all on diamond, SiC and nitrides.", "warnings": ["Nothing tests how far the two crystals would react in time, or whether this interface could be grown. Other faces, endings or oxygen contents can give very different values."], "caution": "Some of these results are doubtful; see the notes after them.", "substrate": {"formula": "Te", "space_group": "P3_121", "lattice_lengths_A": [4.467, 4.467, 5.95], "face": "(10-10)", "cells_in_the_ending": 1, "outer_planes_before_relaxing": "Te, Te at 1.0 Å, Te at 2.1 Å", "hse06_gap_eV": 0.41, "r2scan_rvv10_gap_without_spin_orbit_coupling_eV": 0.34, "spin_orbit_coupling_included": true, "bare_ionisation_energy_eV": 4.7, "bare_electron_affinity_eV": 4.29}, "film": {"formula": "ZrTe2", "space_group": "P-3m1", "lattice_lengths_A": [3.989, 3.989, 6.779], "face": "(0001)", "cells_in_the_ending": 1, "outer_planes_before_relaxing": "Te, Zr at 1.8 Å", "on_the_relaxed_bare_face": "each element's outermost atom lies at a depth of 0.0 Å for Te and 1.8 Å for Zr", "note": "The lattice lengths are the unstrained crystal's, and the bare levels the strained film's.", "bare_work_function_eV": 4.97}, "fit": "12 cells of ZrTe₂(0001) on 6 of Te(10-10), with [1-210] along [0001], in 159.5 Å² and 180 atoms; the film is strained by −0.5% and −3.0% in the plane and +1.5% along its normal", "values": {"electron_barrier_eV": 0.51, "hole_barrier_eV": -0.1, "work_of_separation_J_per_m2": 0.25, "shortest_distance_across_A": 3.52, "interface_dipole_eV": 0.17}, "standard_errors": {"electron_barrier_eV": 0.2, "hole_barrier_eV": 0.2, "interface_dipole_eV": 0.2}, "definitions": {"electron_barrier_eV": "The substrate's conduction edge less the Fermi level.", "hole_barrier_eV": "The Fermi level less the substrate's valence edge.", "work_of_separation_J_per_m2": "The energy to part the interface into two relaxed slabs, with the film still strained.", "shortest_distance_across_A": "The shortest distance between an atom of the substrate and one of the film.", "interface_dipole_eV": "How far joining raises the film's levels against the substrate's, from where a common vacuum level puts them.", "standard_errors": "Rough allowances for tied endings, a field in a slab, charge in r²SCAN's bands or a semimetal's gap on the k-mesh. They aren't statistical, and leave out the method's own error."}, "search": ["the learned potential PET-MAD, with D3's dispersion, relaxed 32 placings, and has a work of separation of 0.26 J/m² for this one", "Te ends, before relaxing and in one cell of its face, in Te, Te at 1.0 Å, Te at 2.1 Å", "ZrTe₂ ends, before relaxing and in one cell of its face, in Te, Zr at 1.8 Å"], "other_endings": [], "bonding": "shortest distance across 3.52 Å (Te–Te, the film's atom first); contacts within 1.17 times their covalent radii and 0.7 Å of both atoms' shortest: none", "structure": {"cell_A": [[0.0, 11.901, 0.0], [-13.4, 0.0, 0.0], [0.0, 0.0, 50.4]], "symbols": "Te Te Te Te Te Te Te Te Te Te Te Te Te Te Te Te Te Te Te Te Te Te Te Te Te Te Te Te Te Te Te Te Te Te Te Te Te Te Te Te Te Te Te Te Te Te Te Te Te Te Te Te Te Te Te Te Te Te Te Te Te Te Te Te Te Te Te Te Te Te Te Te Te Te Te Te Te Te Te Te Te Te Te Te Te Te Te Te Te Te Te Te Te Te Te Te Te Te Te Te Te Te Te Te Te Te Te Te Te Zr Te Te Zr Te Te Zr Te Te Zr Te Te Zr Te Te Zr Te Te Zr Te Te Zr Te Te Zr Te Te Zr Te Te Zr Te Te Zr Te Te Zr Te Te Zr Te Te Zr Te Te Zr Te Te Zr Te Te Zr Te Te Zr Te Te Zr Te Te Zr Te Te Zr Te Te Zr Te Te Zr Te", "substrate_atoms": 108, "positions_from_the_learned_potential_A": [[-6.18, 11.79, 7.6], [-7.86, 1.9, 8.51], [-6.12, 3.88, 9.62], [-8.36, 11.89, 11.52], [-5.65, 1.98, 12.53], [-8.34, 3.97, 13.56], [-6.11, 0.0, 15.37], [-7.88, 1.98, 16.4], [-6.11, 3.97, 17.43], [-8.34, 0.0, 19.24], [-5.65, 1.98, 20.27], [-8.34, 3.97, 21.29], [-6.11, 0.0, 23.11], [-7.88, 1.98, 24.14], [-6.14, 3.99, 25.17], [-8.39, 0.08, 27.02], [-5.69, 2.09, 28.18], [-8.57, 4.06, 29.09], [-6.18, 5.84, 7.6], [-7.86, 7.85, 8.51], [-6.12, 9.83, 9.62], [-8.36, 5.94, 11.52], [-5.65, 7.93, 12.53], [-8.34, 9.92, 13.56], [-6.11, 5.95, 15.37], [-7.88, 7.93, 16.4], [-6.11, 9.92, 17.43], [-8.34, 5.95, 19.24], [-5.65, 7.93, 20.27], [-8.34, 9.92, 21.29], [-6.11, 5.95, 23.11], [-7.88, 7.93, 24.14], [-6.12, 9.92, 25.15], [-8.45, 6.02, 27.07], [-5.76, 7.98, 28.08], [-8.38, 10.02, 29.04], [-1.72, 11.79, 7.6], [-3.4, 1.9, 8.51], [-1.65, 3.88, 9.62], [-3.89, 11.89, 11.52], [-1.18, 1.98, 12.53], [-3.87, 3.97, 13.56], [-1.64, 0.0, 15.37], [-3.42, 1.98, 16.4], [-1.64, 3.97, 17.43], [-3.87, 0.0, 19.24], [-1.18, 1.98, 20.27], [-3.87, 3.97, 21.29], [-1.64, 0.0, 23.11], [-3.42, 1.98, 24.14], [-1.66, 3.97, 25.15], [-3.96, 0.11, 27.04], [-1.21, 2.06, 28.15], [-4.01, 4.11, 29.13], [-1.72, 5.84, 7.6], [-3.4, 7.85, 8.51], [-1.65, 9.83, 9.62], [-3.89, 5.94, 11.52], [-1.18, 7.93, 12.53], [-3.87, 9.92, 13.56], [-1.64, 5.95, 15.37], [-3.42, 7.93, 16.4], [-1.64, 9.92, 17.43], [-3.87, 5.95, 19.24], [-1.18, 7.93, 20.27], [-3.87, 9.92, 21.29], [-1.64, 5.95, 23.11], [-3.42, 7.93, 24.14], [-1.67, 9.93, 25.17], [-3.95, 6.02, 27.06], [-1.23, 8.0, 28.15], [-4.1, 10.01, 29.02], [-10.65, 11.79, 7.6], [-12.33, 1.9, 8.51], [-10.58, 3.88, 9.62], [-12.83, 11.89, 11.52], [-10.12, 1.98, 12.53], [-12.81, 3.97, 13.56], [-10.57, 0.0, 15.37], [-12.35, 1.98, 16.4], [-10.57, 3.97, 17.43], [-12.81, 0.0, 19.24], [-10.12, 1.98, 20.27], [-12.81, 3.97, 21.29], [-10.57, 0.0, 23.11], [-12.35, 1.98, 24.14], [-10.6, 3.98, 25.16], [-12.9, 0.05, 27.07], [-10.2, 2.02, 28.08], [-12.84, 4.06, 28.95], [-10.65, 5.84, 7.6], [-12.33, 7.85, 8.51], [-10.58, 9.83, 9.62], [-12.83, 5.94, 11.52], [-10.12, 7.93, 12.53], [-12.81, 9.92, 13.56], [-10.57, 5.95, 15.37], [-12.35, 7.93, 16.4], [-10.57, 9.92, 17.43], [-12.81, 5.95, 19.24], [-10.12, 7.93, 20.27], [-12.81, 9.92, 21.29], [-10.57, 5.95, 23.11], [-12.35, 7.93, 24.14], [-10.6, 9.93, 25.16], [-12.87, 6.07, 26.98], [-10.15, 8.04, 28.17], [-12.99, 10.04, 29.14], [-11.36, 4.56, 42.8], [-12.46, 6.54, 41.0], [-0.16, 4.56, 39.2], [-11.29, 4.56, 35.95], [-12.39, 6.54, 34.17], [-0.13, 4.57, 32.42], [-4.66, 4.56, 42.8], [-5.76, 6.54, 41.0], [-6.86, 4.56, 39.2], [-4.64, 4.56, 35.94], [-5.72, 6.54, 34.12], [-6.8, 4.56, 32.32], [-8.01, 2.58, 42.8], [-9.11, 4.55, 41.0], [-10.21, 2.58, 39.2], [-7.97, 2.58, 35.92], [-9.06, 4.56, 34.12], [-10.18, 2.58, 32.32], [-11.36, 0.6, 42.8], [-12.46, 2.57, 41.0], [-0.16, 0.59, 39.2], [-11.29, 0.6, 35.95], [-12.4, 2.56, 34.17], [-0.12, 0.6, 32.35], [-1.31, 2.58, 42.8], [-2.41, 4.55, 41.0], [-3.51, 2.58, 39.2], [-1.25, 2.59, 35.97], [-2.4, 4.56, 34.17], [-3.45, 2.56, 32.35], [-4.66, 0.6, 42.8], [-5.76, 2.57, 41.0], [-6.86, 0.59, 39.2], [-4.63, 0.6, 35.94], [-5.73, 2.56, 34.12], [-6.81, 0.59, 32.29], [-8.01, 10.51, 42.8], [-9.11, 0.59, 41.0], [-10.21, 10.51, 39.2], [-7.97, 10.51, 35.92], [-9.06, 0.58, 34.11], [-10.2, 10.52, 32.33], [-11.36, 8.53, 42.8], [-12.46, 10.5, 41.0], [-0.16, 8.53, 39.2], [-11.29, 8.54, 35.95], [-12.42, 10.51, 34.17], [-0.12, 8.52, 32.37], [-1.31, 10.51, 42.8], [-2.41, 0.59, 41.0], [-3.51, 10.51, 39.2], [-1.25, 10.51, 35.97], [-2.34, 0.6, 34.19], [-3.43, 10.52, 32.41], [-4.66, 8.53, 42.8], [-5.76, 10.5, 41.0], [-6.86, 8.53, 39.2], [-4.63, 8.53, 35.94], [-5.73, 10.51, 34.13], [-6.81, 8.53, 32.3], [-8.01, 6.55, 42.8], [-9.11, 8.52, 41.0], [-10.21, 6.55, 39.2], [-7.96, 6.55, 35.92], [-9.07, 8.52, 34.11], [-10.18, 6.54, 32.31], [-1.31, 6.55, 42.8], [-2.41, 8.52, 41.0], [-3.51, 6.55, 39.2], [-1.25, 6.55, 35.97], [-2.37, 8.5, 34.18], [-3.45, 6.55, 32.33]], "relaxed_positions_A": [[-6.18, 11.79, 7.6], [-7.86, 1.9, 8.51], [-6.12, 3.88, 9.62], [-8.36, 11.89, 11.52], [-5.65, 1.98, 12.53], [-8.34, 3.97, 13.56], [-6.11, 0.0, 15.37], [-7.88, 1.98, 16.4], [-6.11, 3.97, 17.43], [-8.34, 0.0, 19.24], [-5.65, 1.98, 20.27], [-8.34, 3.97, 21.29], [-6.11, 0.0, 23.11], [-7.88, 1.98, 24.14], [-6.13, 3.98, 25.17], [-8.36, 0.06, 27.0], [-5.69, 2.07, 28.14], [-8.55, 4.03, 29.05], [-6.18, 5.84, 7.6], [-7.86, 7.85, 8.51], [-6.12, 9.83, 9.62], [-8.36, 5.94, 11.52], [-5.65, 7.93, 12.53], [-8.34, 9.92, 13.56], [-6.11, 5.95, 15.37], [-7.88, 7.93, 16.4], [-6.11, 9.92, 17.43], [-8.34, 5.95, 19.24], [-5.65, 7.93, 20.27], [-8.34, 9.92, 21.29], [-6.11, 5.95, 23.11], [-7.88, 7.93, 24.14], [-6.12, 9.92, 25.15], [-8.43, 6.0, 27.05], [-5.75, 7.95, 28.02], [-8.35, 9.99, 29.0], [-1.72, 11.79, 7.6], [-3.4, 1.9, 8.51], [-1.65, 3.88, 9.62], [-3.89, 11.89, 11.52], [-1.18, 1.98, 12.53], [-3.87, 3.97, 13.56], [-1.64, 0.0, 15.37], [-3.42, 1.98, 16.4], [-1.64, 3.97, 17.43], [-3.87, 0.0, 19.24], [-1.18, 1.98, 20.27], [-3.87, 3.97, 21.29], [-1.64, 0.0, 23.11], [-3.42, 1.98, 24.14], [-1.65, 3.97, 25.15], [-3.95, 0.09, 27.02], [-1.23, 2.03, 28.09], [-3.99, 4.09, 29.09], [-1.72, 5.84, 7.6], [-3.4, 7.85, 8.51], [-1.65, 9.83, 9.62], [-3.89, 5.94, 11.52], [-1.18, 7.93, 12.53], [-3.87, 9.92, 13.56], [-1.64, 5.95, 15.37], [-3.42, 7.93, 16.4], [-1.64, 9.92, 17.43], [-3.87, 5.95, 19.24], [-1.18, 7.93, 20.27], [-3.87, 9.92, 21.29], [-1.64, 5.95, 23.11], [-3.42, 7.93, 24.14], [-1.67, 9.93, 25.17], [-3.92, 6.0, 27.03], [-1.24, 7.98, 28.1], [-4.07, 9.98, 28.97], [-10.65, 11.79, 7.6], [-12.33, 1.9, 8.51], [-10.58, 3.88, 9.62], [-12.83, 11.89, 11.52], [-10.12, 1.98, 12.53], [-12.81, 3.97, 13.56], [-10.57, 0.0, 15.37], [-12.35, 1.98, 16.4], [-10.57, 3.97, 17.43], [-12.81, 0.0, 19.24], [-10.12, 1.98, 20.27], [-12.81, 3.97, 21.29], [-10.57, 0.0, 23.11], [-12.35, 1.98, 24.14], [-10.59, 3.98, 25.16], [-12.88, 0.04, 27.04], [-10.19, 1.99, 28.04], [-12.84, 4.03, 28.92], [-10.65, 5.84, 7.6], [-12.33, 7.85, 8.51], [-10.58, 9.83, 9.62], [-12.83, 5.94, 11.52], [-10.12, 7.93, 12.53], [-12.81, 9.92, 13.56], [-10.57, 5.95, 15.37], [-12.35, 7.93, 16.4], [-10.57, 9.92, 17.43], [-12.81, 5.95, 19.24], [-10.12, 7.93, 20.27], [-12.81, 9.92, 21.29], [-10.57, 5.95, 23.11], [-12.35, 7.93, 24.14], [-10.59, 9.93, 25.17], [-12.85, 6.05, 26.97], [-10.14, 8.01, 28.13], [-12.99, 10.03, 29.09], [-11.37, 4.56, 42.74], [-12.47, 6.54, 40.94], [-0.18, 4.56, 39.14], [-11.29, 4.56, 35.95], [-12.41, 6.54, 34.17], [-0.12, 4.56, 32.4], [-4.67, 4.56, 42.74], [-5.77, 6.54, 40.94], [-6.88, 4.56, 39.14], [-4.64, 4.56, 35.93], [-5.71, 6.55, 34.12], [-6.8, 4.56, 32.32], [-8.02, 2.58, 42.74], [-9.12, 4.55, 40.94], [-10.23, 2.58, 39.14], [-7.97, 2.57, 35.91], [-9.06, 4.56, 34.12], [-10.18, 2.58, 32.32], [-11.37, 0.6, 42.74], [-12.47, 2.57, 40.94], [-0.18, 0.59, 39.14], [-11.29, 0.59, 35.95], [-12.41, 2.58, 34.16], [-0.11, 0.6, 32.34], [-1.32, 2.58, 42.74], [-2.42, 4.55, 40.94], [-3.53, 2.58, 39.14], [-1.26, 2.58, 35.97], [-2.37, 4.56, 34.16], [-3.44, 2.56, 32.34], [-4.67, 0.6, 42.74], [-5.77, 2.57, 40.94], [-6.88, 0.59, 39.14], [-4.63, 0.6, 35.94], [-5.72, 2.57, 34.11], [-6.81, 0.59, 32.29], [-8.02, 10.51, 42.74], [-9.12, 0.59, 40.94], [-10.23, 10.51, 39.14], [-7.97, 10.51, 35.91], [-9.07, 0.59, 34.1], [-10.2, 10.51, 32.32], [-11.37, 8.53, 42.74], [-12.47, 10.5, 40.94], [-0.18, 8.53, 39.14], [-11.3, 8.53, 35.95], [-12.42, 10.51, 34.16], [-0.11, 8.51, 32.36], [-1.32, 10.51, 42.74], [-2.42, 0.59, 40.94], [-3.53, 10.51, 39.14], [-1.26, 10.51, 35.97], [-2.35, 0.6, 34.18], [-3.42, 10.52, 32.39], [-4.67, 8.53, 42.74], [-5.77, 10.5, 40.94], [-6.88, 8.53, 39.14], [-4.63, 8.53, 35.93], [-5.71, 10.51, 34.12], [-6.81, 8.53, 32.3], [-8.02, 6.55, 42.74], [-9.12, 8.52, 40.94], [-10.23, 6.54, 39.14], [-7.96, 6.55, 35.91], [-9.07, 8.53, 34.1], [-10.18, 6.54, 32.31], [-1.32, 6.55, 42.74], [-2.42, 8.52, 40.94], [-3.53, 6.54, 39.14], [-1.26, 6.54, 35.97], [-2.36, 8.52, 34.17], [-3.44, 6.55, 32.32]], "largest_force_eV_per_A": 0.032}, "notes_on_the_results": {"warnings": ["The Fermi level has reached r²SCAN's own valence band, whose carriers hold it back, so the barriers are less sure. The edges are read just behind the relaxed atoms.", "A negative barrier's size isn't reliable, since the edges were corrected after the charge had settled, and the k-mesh misses the band's extremum. It means that there is little or no barrier, and that the other is about the gap.", "ZrTe₂ has few states at its Fermi level, which its faces, strain or doping can therefore move, and it's calculated without spin–orbit coupling."]}, "run_times": ["structure search with the learned potential PET-MAD and D3 (180 atoms): 178 s on 16 vCPUs (AMD EPYC).", "r²SCAN+rVV10 potentials and edges of a bulk crystal in our DFT code (3 atoms): 4 s on 16 vCPUs (AMD EPYC).", "HSE06 band edges of a bulk crystal in our DFT code (3 atoms): 7 s on 16 vCPUs (AMD EPYC).", "r²SCAN+rVV10 relaxation of a slab in our DFT code, 3 runs (72 to 180 atoms): 57 to 678 s each on 16 vCPUs (Intel Xeon).", "r²SCAN+rVV10 single point of a slab in our DFT code (180 atoms): 302 s on 60 vCPUs (AMD EPYC).", "r²SCAN+rVV10 single point of a slab in our DFT code, 2 runs (72 to 108 atoms): 149 to 592 s each on 16 vCPUs (Intel Xeon)."]}